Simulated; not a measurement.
{"material": "P6₃/mmc Hf(10-10) on Pm-3m Sr₃BiN(110)", "family": "metals on semiconductors and insulators", "design": {"substrate": "Sr3BiN", "film": "Hf", "fit": 1}, "method": "One abrupt interface between two stoichiometric slabs in vacuum, at 0 K, with the film strained to the substrate. Indices are on the axes of each space group's standard setting. Each crystal was relaxed beforehand in r²SCAN+rVV10 in VASP. The learned potential PET-MAD ranked its faces and endings, and with D3 chose the arrangement, and but for magnetic metals and some other magnets set the film's thinning and inner displacements and each slab's far face, which DFT holds as they are. r²SCAN+rVV10 in our DFT code (PAW, 480 eV, dipole correction) relaxed up to 6 Å on each side of the interface, and the same atoms of each slab alone, for up to three pairs of endings. The values are those of the pair with the highest work of separation less the cost of its two cuts, which is the potential's less what the bare slabs gain in DFT. Band edges are those of the unstrained bulk crystals in HSE06, plus any spin–orbit shift, lined up by the atoms' potentials in each slab's middle, and followed to the interface along any field there. The spin–orbit shifts of Sr₃BiN are HSE06's own, on that build. They're how far the whole zone's edges move, against the mean potential, when the coupling is turned on.", "check_against_measurements": {"summary": "The barriers were compared with published measurements on 249 pairs, whatever face was measured and with a pair's two barriers related by its measured gap, and were 0.45 eV off for electrons and 0.53 for holes (root mean square), with the largest misses on wide gaps. Their differences between two substrates under one metal beat predicting none, though for electrons only narrowly without the gaps of over 5 eV, but those between two metals on one substrate didn't: they were 0.44 eV off against 0.38, though 70% of those measured at 0.2 eV or more had the right sign. The works were compared with those of 62 pairs, mostly from liquid drops on ceramics or glass and then raised by 28% (the median by which the solid metals' calculated surface energies exceed their liquids' measured surface tensions), and were 0.76 J/m² too high on average, most of all on nitrides, SiC and diamond, and their differences were worse than predicting none (1.04 against 0.54 J/m²). The dipole is unchecked. Where two metals' barriers were calculated to differ by 0.65 eV or more, the measured difference was typically a third of that, so a ranking of metals is the calculation's, and may not hold in real contacts. The 25 electron barriers that were calculated at 0.6 eV or less, with 1.5 eV or more for holes, were 0.5 eV too low on average. About a fifth of the library was added after this comparison: most of its magnets, ordered alloys and semimetals, every crystal of over 24 atoms, and those with Pr, Nd or a noble gas. Eleven electron barriers with those metals, seven of them Cr's, were then 0.77 eV off, or 0.43 without Cr on BN, which was 2.2 eV too low. Three more were stopped unfinished.", "properties": {"electron barrier": {"bar": "missed, with an error in a change of substrate of 0.63 eV, against a bar of 0.40 and 1.31 for predicting no change", "least_change_taken_as_resolved": "0.65 eV"}, "hole barrier": {"bar": "missed, with an error in a change of substrate of 0.80 eV, against a bar of 0.40 and 1.71 for predicting no change", "least_change_taken_as_resolved": "0.8 eV"}}, "failed": {"a barrier's change between two metals on one substrate": "an error of 0.44 eV, against a bar of 0.40 and 0.38 for predicting no change", "work of separation": "an error in a change of 1.04 J/m², against a bar of 0.45 and 0.54 for predicting no change"}}, "known_limit": "Against measurements of liquid metals on crystals with a gap, this method's works of separation did worse than predicting no change. They are those of ideal, clean faces, and can be many times the measured ones, above all on diamond, SiC and nitrides.", "warnings": ["Nothing tests how far the two crystals would react in time, or whether this interface could be grown. Other faces, endings or oxygen contents can give very different values."], "caution": "Some of these results are doubtful; see the notes after them.", "substrate": {"formula": "Sr3BiN", "space_group": "Pm-3m", "lattice_lengths_A": [5.209, 5.209, 5.209], "face": "(110)", "cells_in_the_ending": 1, "outer_planes_before_relaxing": "Sr, SrBiN at 1.8 Å (the cut goes through a plane of Sr₂, and leaves it partly filled, with Sr)", "on_the_relaxed_bare_face": "each element's outermost atom lies at a depth of 0.0 Å for Sr, 1.4 Å for N and 1.5 Å for Bi", "hse06_gap_eV": 0.58, "r2scan_rvv10_gap_without_spin_orbit_coupling_eV": 0.55, "spin_orbit_coupling_included": true, "bare_ionisation_energy_eV": 1.76, "bare_electron_affinity_eV": 1.18}, "film": {"formula": "Hf", "space_group": "P6_3/mmc", "lattice_lengths_A": [3.183, 3.183, 5.022], "face": "(10-10)", "cells_in_the_ending": 1, "outer_planes_before_relaxing": "Hf, Hf at 0.9 Å, Hf at 2.8 Å", "note": "The lattice lengths are the unstrained crystal's, and the bare levels the strained film's.", "bare_work_function_eV": 4.04}, "fit": "7 cells of Hf(10-10) on 3 of Sr₃BiN(110), with [0001] along [001], in 115.1 Å² and 160 atoms; the film is strained by +3.7% and −0.8% in the plane and −0.4% along its normal", "values": {"electron_barrier_eV": 0.66, "hole_barrier_eV": -0.08, "work_of_separation_J_per_m2": 1.15, "shortest_distance_across_A": 3.21, "interface_dipole_eV": 2.2}, "standard_errors": {"electron_barrier_eV": 0.2, "hole_barrier_eV": 0.2, "interface_dipole_eV": 0.2}, "definitions": {"electron_barrier_eV": "The substrate's conduction edge less the Fermi level.", "hole_barrier_eV": "The Fermi level less the substrate's valence edge.", "work_of_separation_J_per_m2": "The energy to part the interface into two relaxed slabs, with the film still strained.", "shortest_distance_across_A": "The shortest distance between an atom of the substrate and one of the film.", "interface_dipole_eV": "How far joining raises the film's levels against the substrate's, from where a common vacuum level puts them.", "standard_errors": "Rough allowances for tied endings, a field in a slab, charge in r²SCAN's bands or a semimetal's gap on the k-mesh. They aren't statistical, and leave out the method's own error."}, "search": ["the learned potential PET-MAD, with D3's dispersion, relaxed 32 placings, and has a work of separation of 1.29 J/m² for this one", "Sr₃BiN ends, before relaxing and in one cell of its face, in Sr, SrBiN at 1.8 Å (the cut goes through a plane of Sr₂, and leaves it partly filled, with Sr)", "Hf ends, before relaxing and in one cell of its face, in Hf, Hf at 0.9 Å, Hf at 2.8 Å"], "other_endings": [], "bonding": "shortest distance across 3.21 Å (Hf–Sr, the film's atom first); contacts within 1.17 times their covalent radii and 0.7 Å of both atoms' shortest: Hf–Sr 14.8 per nm² at 3.21–3.90 Å, Hf–Bi 3.5 per nm² at 3.24–3.47 Å", "structure": {"cell_A": [[5.209, 0.0, 0.0], [0.0, 22.1, 0.0], [0.0, 0.0, 50.4]], "symbols": "Sr Sr Bi N Sr Sr Sr Bi N Sr Sr Sr Bi N Sr Sr Sr Bi N Sr Sr Sr Bi N Sr Sr Sr Bi N Sr Sr Sr Bi N Sr Sr Sr Bi N Sr Sr Sr Bi N Sr Sr Sr Bi N Sr Sr Sr Bi N Sr Sr Sr Bi N Sr Sr Sr Bi N Sr Sr Sr Bi N Sr Sr Sr Bi N Sr Sr Sr Bi N Sr Sr Sr Bi N Sr Sr Sr Bi N Sr Hf Hf Hf Hf Hf Hf Hf Hf Hf Hf Hf Hf Hf Hf Hf Hf Hf Hf Hf Hf Hf Hf Hf Hf Hf Hf Hf Hf Hf Hf Hf Hf Hf Hf Hf Hf Hf Hf Hf Hf Hf Hf Hf Hf Hf Hf Hf Hf Hf Hf Hf Hf Hf Hf Hf Hf Hf Hf Hf Hf Hf Hf Hf Hf Hf Hf Hf Hf Hf Hf", "substrate_atoms": 90, "positions_from_the_learned_potential_A": [[2.6, 2.09, 7.62], [0.0, 21.88, 8.94], [0.0, 3.57, 9.15], [2.6, 0.22, 9.01], [2.61, 5.4, 10.68], [2.61, 1.71, 11.03], [0.0, 3.68, 12.7], [0.0, 0.0, 12.7], [2.6, 3.68, 12.7], [2.6, 1.84, 14.55], [2.6, 5.53, 14.55], [0.0, 0.0, 16.39], [0.0, 3.68, 16.39], [2.6, 0.0, 16.39], [2.6, 5.53, 18.23], [2.6, 1.84, 18.23], [0.0, 3.68, 20.07], [0.0, 0.0, 20.07], [2.6, 3.68, 20.07], [2.6, 1.84, 21.91], [2.6, 5.53, 21.91], [0.0, 0.02, 23.75], [5.21, 3.62, 23.7], [2.6, 22.08, 23.7], [2.6, 5.29, 25.37], [2.6, 1.61, 25.8], [5.21, 3.34, 27.51], [5.2, 21.97, 27.46], [2.6, 3.68, 27.15], [2.6, 5.38, 28.82], [2.6, 9.46, 7.62], [0.0, 7.15, 8.94], [0.0, 10.94, 9.15], [2.6, 7.58, 9.01], [2.61, 12.76, 10.68], [2.61, 9.08, 11.03], [0.0, 11.05, 12.7], [0.0, 7.37, 12.7], [2.6, 11.05, 12.7], [2.6, 9.21, 14.55], [2.6, 12.89, 14.55], [0.0, 7.37, 16.39], [0.0, 11.05, 16.39], [2.6, 7.37, 16.39], [2.6, 12.89, 18.23], [2.6, 9.21, 18.23], [0.0, 11.05, 20.07], [0.0, 7.37, 20.07], [2.6, 11.05, 20.07], [2.6, 9.21, 21.91], [2.6, 12.89, 21.91], [5.21, 7.39, 23.79], [5.21, 11.0, 23.69], [2.6, 7.35, 23.74], [2.61, 12.63, 25.3], [2.61, 8.95, 25.88], [5.21, 10.82, 27.45], [5.21, 7.28, 27.6], [2.6, 11.09, 27.12], [2.6, 12.77, 28.81], [2.6, 16.83, 7.62], [0.0, 14.51, 8.94], [0.0, 18.31, 9.15], [2.6, 14.95, 9.01], [2.61, 20.13, 10.68], [2.61, 16.45, 11.03], [0.0, 18.42, 12.7], [0.0, 14.73, 12.7], [2.6, 18.42, 12.7], [2.6, 16.58, 14.55], [2.6, 20.26, 14.55], [0.0, 14.73, 16.39], [0.0, 18.42, 16.39], [2.6, 14.73, 16.39], [2.6, 20.26, 18.23], [2.6, 16.58, 18.23], [0.0, 18.42, 20.07], [0.0, 14.73, 20.07], [2.6, 18.42, 20.07], [2.6, 16.58, 21.91], [2.6, 20.26, 21.91], [0.0, 14.8, 23.76], [5.21, 18.33, 23.71], [2.6, 14.73, 23.78], [2.6, 20.03, 25.35], [2.6, 16.35, 25.95], [5.2, 18.25, 27.51], [5.2, 14.73, 27.9], [2.6, 18.5, 27.17], [2.6, 20.28, 28.81], [2.59, 11.55, 42.78], [5.2, 9.97, 41.93], [2.6, 9.98, 40.16], [5.2, 8.4, 39.23], [2.6, 11.55, 37.4], [5.2, 9.98, 36.49], [2.59, 9.96, 34.68], [5.2, 8.39, 33.65], [2.6, 11.56, 32.01], [5.2, 10.05, 31.08], [2.59, 14.71, 42.78], [5.2, 13.13, 41.93], [2.6, 13.13, 40.16], [5.2, 11.55, 39.23], [2.6, 14.71, 37.4], [5.2, 13.13, 36.49], [2.6, 13.14, 34.68], [5.2, 11.55, 33.75], [2.6, 14.73, 32.0], [5.2, 13.1, 31.11], [2.59, 17.86, 42.78], [5.2, 16.29, 41.93], [2.6, 16.29, 40.16], [5.2, 14.71, 39.23], [2.6, 17.87, 37.4], [5.2, 16.29, 36.49], [2.6, 16.29, 34.69], [5.21, 14.73, 33.7], [2.6, 17.85, 31.86], [5.2, 16.25, 30.87], [2.59, 21.02, 42.78], [5.2, 19.44, 41.93], [2.6, 19.45, 40.16], [5.2, 17.87, 39.23], [2.6, 21.03, 37.4], [5.2, 19.45, 36.49], [2.59, 19.44, 34.63], [5.2, 17.81, 33.67], [2.6, 21.07, 32.03], [5.2, 19.45, 31.21], [2.59, 2.08, 42.78], [5.2, 0.5, 41.93], [2.6, 0.5, 40.16], [5.2, 21.03, 39.23], [2.6, 2.08, 37.4], [5.2, 0.5, 36.49], [2.59, 0.51, 34.7], [5.2, 21.06, 33.74], [2.6, 2.06, 31.84], [5.2, 0.46, 30.8], [2.59, 5.24, 42.78], [5.2, 3.66, 41.93], [2.6, 3.66, 40.16], [5.2, 2.08, 39.23], [2.6, 5.24, 37.4], [5.2, 3.66, 36.49], [2.59, 3.64, 34.63], [5.2, 2.03, 33.64], [2.59, 5.29, 32.05], [5.2, 3.71, 31.21], [2.59, 8.39, 42.78], [5.2, 6.81, 41.93], [2.6, 6.82, 40.16], [5.2, 5.24, 39.23], [2.6, 8.4, 37.4], [5.2, 6.82, 36.49], [2.6, 6.83, 34.71], [5.2, 5.28, 33.76], [2.6, 8.38, 31.94], [5.2, 6.79, 30.91]], "relaxed_positions_A": [[2.6, 2.09, 7.62], [0.0, 21.88, 8.94], [0.0, 3.57, 9.15], [2.6, 0.22, 9.01], [2.61, 5.4, 10.68], [2.61, 1.71, 11.03], [0.0, 3.68, 12.7], [0.0, 0.0, 12.7], [2.6, 3.68, 12.7], [2.6, 1.84, 14.55], [2.6, 5.53, 14.55], [0.0, 0.0, 16.39], [0.0, 3.68, 16.39], [2.6, 0.0, 16.39], [2.6, 5.53, 18.23], [2.6, 1.84, 18.23], [0.0, 3.68, 20.07], [0.0, 0.0, 20.07], [2.6, 3.68, 20.07], [2.6, 1.84, 21.91], [2.6, 5.53, 21.91], [-0.0, 0.02, 23.74], [5.21, 3.6, 23.72], [2.6, 22.08, 23.74], [2.6, 5.25, 25.35], [2.6, 1.57, 25.85], [5.21, 3.37, 27.53], [5.21, 21.95, 27.59], [2.6, 3.69, 27.16], [2.6, 5.36, 28.86], [2.6, 9.46, 7.62], [0.0, 7.15, 8.94], [0.0, 10.94, 9.15], [2.6, 7.58, 9.01], [2.61, 12.76, 10.68], [2.61, 9.08, 11.03], [0.0, 11.05, 12.7], [0.0, 7.37, 12.7], [2.6, 11.05, 12.7], [2.6, 9.21, 14.55], [2.6, 12.89, 14.55], [0.0, 7.37, 16.39], [0.0, 11.05, 16.39], [2.6, 7.37, 16.39], [2.6, 12.89, 18.23], [2.6, 9.21, 18.23], [0.0, 11.05, 20.07], [0.0, 7.37, 20.07], [2.6, 11.05, 20.07], [2.6, 9.21, 21.91], [2.6, 12.89, 21.91], [5.21, 7.4, 23.76], [5.21, 11.0, 23.68], [2.6, 7.34, 23.77], [2.6, 12.59, 25.26], [2.6, 8.9, 25.93], [5.21, 10.83, 27.42], [5.21, 7.31, 27.74], [2.6, 11.09, 27.1], [2.6, 12.73, 28.81], [2.6, 16.83, 7.62], [0.0, 14.51, 8.94], [0.0, 18.31, 9.15], [2.6, 14.95, 9.01], [2.61, 20.13, 10.68], [2.61, 16.45, 11.03], [0.0, 18.42, 12.7], [0.0, 14.73, 12.7], [2.6, 18.42, 12.7], [2.6, 16.58, 14.55], [2.6, 20.26, 14.55], [0.0, 14.73, 16.39], [0.0, 18.42, 16.39], [2.6, 14.73, 16.39], [2.6, 20.26, 18.23], [2.6, 16.58, 18.23], [0.0, 18.42, 20.07], [0.0, 14.73, 20.07], [2.6, 18.42, 20.07], [2.6, 16.58, 21.91], [2.6, 20.26, 21.91], [-0.0, 14.81, 23.73], [5.21, 18.34, 23.71], [2.6, 14.72, 23.81], [2.6, 20.0, 25.34], [2.6, 16.29, 25.99], [5.21, 18.22, 27.51], [5.21, 14.74, 28.05], [2.6, 18.48, 27.18], [2.6, 20.24, 28.84], [2.59, 11.58, 42.75], [5.2, 10.0, 41.9], [2.6, 10.01, 40.13], [5.2, 8.43, 39.2], [2.6, 11.59, 37.38], [5.2, 10.01, 36.46], [2.6, 9.98, 34.63], [5.2, 8.41, 33.6], [2.6, 11.58, 32.02], [5.2, 10.11, 31.07], [2.59, 14.74, 42.75], [5.2, 13.16, 41.9], [2.6, 13.16, 40.13], [5.2, 11.59, 39.2], [2.6, 14.74, 37.38], [5.2, 13.16, 36.46], [2.6, 13.17, 34.63], [5.2, 11.57, 33.74], [2.6, 14.76, 31.98], [5.2, 13.09, 31.09], [2.59, 17.9, 42.75], [5.2, 16.32, 41.9], [2.6, 16.32, 40.13], [5.2, 14.74, 39.2], [2.6, 17.9, 37.38], [5.2, 16.32, 36.46], [2.6, 16.32, 34.63], [5.2, 14.76, 33.65], [2.6, 17.87, 31.84], [5.2, 16.37, 30.89], [2.59, 21.05, 42.75], [5.2, 19.47, 41.9], [2.6, 19.48, 40.13], [5.2, 17.9, 39.2], [2.6, 21.06, 37.38], [5.2, 19.48, 36.46], [2.6, 19.45, 34.6], [5.2, 17.87, 33.66], [2.6, 21.09, 32.05], [5.2, 19.49, 31.2], [2.59, 2.11, 42.75], [5.2, 0.53, 41.9], [2.6, 0.54, 40.13], [5.2, 21.06, 39.2], [2.6, 2.11, 37.38], [5.2, 0.54, 36.46], [2.6, 0.54, 34.67], [5.2, 21.1, 33.74], [2.6, 2.04, 31.85], [5.2, 0.48, 30.78], [2.59, 5.27, 42.75], [5.2, 3.69, 41.9], [2.6, 3.69, 40.13], [5.2, 2.11, 39.2], [2.6, 5.27, 37.38], [5.2, 3.69, 36.46], [2.6, 3.66, 34.6], [5.2, 2.06, 33.64], [2.6, 5.31, 32.07], [5.2, 3.73, 31.22], [2.59, 8.42, 42.75], [5.2, 6.85, 41.9], [2.6, 6.85, 40.13], [5.2, 5.27, 39.2], [2.6, 8.43, 37.38], [5.2, 6.85, 36.46], [2.6, 6.86, 34.67], [5.2, 5.29, 33.76], [2.6, 8.39, 31.93], [5.2, 6.73, 30.92]], "largest_force_eV_per_A": 0.043}, "notes_on_the_results": {"warnings": ["Sr₃BiN's bare levels, and so the dipole, are those of its partly filled plane, and may be far from a real surface's. So may the line-up, where the crystals hardly bond.", "The Fermi level has reached r²SCAN's own valence band, whose carriers hold it back, so the barriers are less sure. The edges are read just behind the relaxed atoms.", "A negative barrier's size isn't reliable, since the edges were corrected after the charge had settled, and the k-mesh misses the band's extremum. It means that there is little or no barrier, and that the other is about the gap.", "The comparison with measurements had no search of the whole zone, and took every spin–orbit shift from r²SCAN, so it doesn't test how the edges of Sr₃BiN are found here."]}, "run_times": ["structure search with the learned potential PET-MAD and D3 (160 atoms): 173 s on 16 vCPUs (AMD EPYC).", "r²SCAN+rVV10 potentials and edges of a bulk crystal in our DFT code (5 atoms): 5 s on 16 vCPUs (AMD EPYC).", "HSE06 band edges of a bulk crystal in our DFT code (5 atoms): 6 s on 16 vCPUs (AMD EPYC).", "r²SCAN+rVV10 relaxation of a slab in our DFT code, 3 runs (70 to 160 atoms): 291 to 2,414 s each on 16 vCPUs (AMD EPYC, Intel Xeon).", "r²SCAN+rVV10 single point of a slab in our DFT code (160 atoms): 397 s on 60 vCPUs (AMD EPYC).", "r²SCAN+rVV10 single point of a slab in our DFT code, 2 runs (70 to 90 atoms): 153 to 159 s each on 16 vCPUs (AMD EPYC).", "HSE06 band edges of Sr₃BiN, at listed points and over the zone, in our DFT code (5 atoms): 8 s on 16 vCPUs (AMD EPYC).", "HSE06 band edges of Sr₃BiN over the zone, without and with spin–orbit coupling, each started from r²SCAN, in our DFT code (5 atoms): 65 s on 16 vCPUs (Intel Xeon)."]}